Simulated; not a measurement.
{"reaction": "Rh(Me-amd)(CO)2 + SiH3N(CH3)2 → Rh(N(CH3)2)(CO)2 + SiH3N(C(CH3)(NCH3))(CH3)", "what": "Exchange of ligands in the gas: Me-amd on Rh changes places with N(CH3)2 on the Si of SiH3N(CH3)2.", "abbreviations": {"Me-amd": "N,N'-dimethylacetamidinate, C4H9N2"}, "about": "One reaction of two uncharged molecules in the gas. The first is a precursor for atomic layer or chemical vapour deposition, a fragment of one or the product of its earlier exchanges, and the other a co-reactant, etchant, by-product or radical that it may meet. Such reactions run where doses overlap, and are only analogues of those on a surface. The reaction was listed by rule, so the same pair may react faster in another way, and its molecules may never have been made. Each is taken as a monomer, though some, such as BH3 and many of Al's, dimerise. Formulas show which atoms are joined, and no multiple bonds.", "method": {"program": "PySCF 2.15.1, in Gaussian basis sets with density fitting. Elements beyond Kr have scalar-relativistic core potentials, and lighter ones no relativity.", "search": "The learned potential OrbMol-v2 searched each molecule's shapes, conformers and spins. It sought the path from random guesses with the bonds half made, and by drawing the free molecules together, and followed each saddle down on both sides. Isomers of one complex are taken to interconvert freely.", "structures": "The lowest few forms of each molecule and the lowest path's saddles were relaxed in ωB97X-D3(BJ), in def2-TZVP with def2-SVP on C and H. So were that path's intermediates, and the reactants' complex and the deepest one where the potential binds them by over 34 kJ/mol, in one whole spin. That functional also gave the harmonic vibrations (by finite differences), the dipoles, the Mayer bond orders and the Hirshfeld charges, whose free atoms are spherical, spin-restricted Hartree–Fock ones.", "energies": "Single points on those structures in def2-TZVPD, with no counterpoise correction. ωB97M-V is the main method, and each molecule has the spin that is lowest in it. Open shells are unrestricted, and so is a singlet saddle, pair's complex or molecule with a partly filled d shell, where ωB97X-D3(BJ) finds that lower. Those states were tested for stability only in that functional, from which the others start. The d⁰ molecules of Cr, Ru and Os were tested too, unless a doubt says otherwise, but are taken as open shells only where all four functionals prefer that by 8 kJ/mol or more, since exact exchange favours it. Other singlet molecules are restricted and untested. r²SCAN has no exact exchange, and usually puts barriers too low. Spin–orbit coupling is left out, but for the levels of free O, OH and halogen atoms, which are from separate first-order PBE0 runs in our DFT code.", "thermal_terms": "Ideal gases at 1 bar, of rigid rotors with unscaled harmonic vibrations, each in one conformer. The entropy of modes under about 100 cm⁻¹ is damped by Grimme's formula. All the methods share these terms.", "rates": "Transition-state theory from the free reactants over each saddle, with Eckart's tunnelling. That is in series with their meeting, as hard spheres 5 Å across, and with the products' parting, by detailed balance with such a meeting (or for a single product, with its falling apart at kT/h). They're forward rates, in the limit of high pressure, with any complex in a steady state. An error of 10 kJ/mol changes one eightfold at 300 °C. The shared entropies' error can be tenfold too, and isn't in the spread."}, "known_errors": ["Against measurements on small molecules, ωB97M-V missed three of our five marks. Its reaction enthalpies are off by 7 kJ/mol on average (8%) in 27 cases with no transition metal, which passed, and by 20 (24%) in 14 with one, which missed. Its 16 rates of abstraction are off threefold on average, which passed. Its 12 other rates are off twentyfold, and their changes between like cases by 106%, which missed. The worst are its only two of transition metals: Ti(NMe2)4 with NH3 is ten million times too slow, for no known reason, and Fe(CO)4 with H2, which changes spin, 20,000 times too fast. Its 20 activation energies are off by 7 kJ/mol (42%), which missed. In that order CCSD(T), which lacks that Ti case, is off by 6%, 16%, elevenfold, eightfold and 21%. Four more cases have no calculated rate. Nearly all the rates are of silanes and germanes, and none is of Mo, W, Ru, Rh or Ir, nor of an exchange between centres, a silylation, an addition to an oxo or a transfer of O.", "In 47 random cases with a rate, most of them small, a separate search from other random starts gave one over ten times higher in 1 (2%), by 300,000 times, and over ten times lower in 2.", "DFT refines only the potential's lowest saddle for a stage, unless that fails. "], "molecules": {"Rh(Me-amd)(CO)2": {"spin": "singlet", "reacting_bonds": ["Rh–N 2.07 Å, order 0.47; summed over that group's 2 donor atoms, 0.93"], "charges_e": ["Rh +0.22"], "dipole_D": 3.68, "symmetry_number": 1}, "SiH3N(CH3)2": {"spin": "singlet", "reacting_bonds": ["Si–N 1.72 Å, order 1.11"], "charges_e": ["Si +0.34"], "dipole_D": 1.06, "symmetry_number": 1}, "Rh(N(CH3)2)(CO)2": {"spin": "singlet", "reacting_bonds": ["Rh–N 1.91 Å, order 0.80"], "charges_e": ["Rh +0.22"], "dipole_D": 1.55, "symmetry_number": 1}, "SiH3N(C(CH3)(NCH3))(CH3)": {"spin": "singlet", "reacting_bonds": ["Si–N 1.76 Å, order 0.94; summed over that group's 2 donor atoms, 1.14"], "charges_e": ["Si +0.32"], "dipole_D": 3.19, "symmetry_number": 1}}, "reaction_enthalpy_at_298_K_kJ_mol": {"ωB97M-V": 116.9, "PW6B95-D3(BJ)": 106.4, "PBE0-D3(BJ)": 106.0, "r²SCAN-D4": 100.3, "range": "16.6 kJ/mol, 15% of their mean size", "signs": "agree"}, "of_which_zero_point_kJ_mol": 0.2, "reaction_entropy_at_298_K_J_mol_K": 4.5, "ωB97M-V_reaction_free_energy_at_1_bar_kJ_mol": {"100 °C": 115.2, "200 °C": 114.7, "300 °C": 114.2, "400 °C": 113.7}, "paths": [{"whole_spin": "singlet", "tries": 64, "path": "The lowest found. A lower one may exist.", "stages": [{"saddle_between": "the reactants' complex and an intermediate with both the old and the new bonds, by descents on the potential, whose saddle is like this one", "imaginary_mode_cm-1": "62i", "enthalpy_over_the_free_reactants_at_298_K_kJ_mol": {"ωB97M-V": 12.0, "PW6B95-D3(BJ)": 20.3, "PBE0-D3(BJ)": 17.2, "r²SCAN-D4": 10.0, "range": "10.3 kJ/mol, 69% of their mean size", "signs": "agree"}, "of_which_zero_point_kJ_mol": 7.5, "entropy_at_298_K_J_mol_K": -213.3, "parting": ["Rh–N 2.07 Å, order 0.42; summed over that group's 2 donor atoms, 0.63", "Si–N 1.78 Å, order 0.91"], "forming": ["Rh–N 2.35 Å, order 0.19", "Si–N 2.71 Å, order 0.10"], "charge_on_the_first_reactants_atoms_e": -0.04, "structure_Å": "Rh 0.00 0.00 0.00; C 2.08 -0.18 2.45; H 2.85 -0.44 1.70; H 2.56 0.48 3.19; H 1.80 -1.12 2.96; N 0.97 0.45 1.77; C -0.05 1.02 2.41; C -0.13 1.19 3.90; H 0.77 0.83 4.42; H -1.00 0.63 4.30; H -0.28 2.25 4.15; N -1.01 1.42 1.59; C -2.26 1.91 2.11; H -2.80 1.14 2.70; H -2.14 2.80 2.76; H -2.91 2.20 1.28; C -1.06 -0.34 -1.50; O -1.72 -0.55 -2.40; C 0.38 -1.78 0.15; O 0.65 -2.89 0.28; C 0.35 2.26 -2.24; H 0.67 1.40 -2.85; H -0.75 2.34 -2.30; H 0.79 3.18 -2.67; N 0.76 2.06 -0.84; C 2.23 1.97 -0.77; H 2.71 2.90 -1.15; H 2.54 1.81 0.27; H 2.58 1.12 -1.38; Si 0.16 3.41 0.15; H -1.30 3.56 0.04; H 0.74 4.61 -0.54; H 0.74 3.43 1.51"}, {"no_barrier": "On the potential the free products can fall together into an intermediate with both the old and the new bonds with no barrier. ωB97X-D3(BJ) single points at 22 places on that approach, from +4 to -150 kJ/mol over those molecules in their lowest spins, show none over 4 kJ/mol, though one between two of them wouldn't show, and that functional and basis tend to bind more than ωB97M-V does."}], "lowest_complexes_found": [{"what": "an intermediate with both the old and the new bonds", "enthalpy_over_the_free_reactants_at_298_K_kJ_mol": {"ωB97M-V": -13.3, "PW6B95-D3(BJ)": -9.7, "PBE0-D3(BJ)": -11.3, "r²SCAN-D4": -10.3, "range": "3.6 kJ/mol, 32% of their mean size", "signs": "agree"}, "entropy_at_298_K_J_mol_K": -232.2, "parting": ["Rh–N 2.09 Å, order 0.34", "Si–N 1.99 Å, order 0.61"], "forming": ["Rh–N 2.11 Å, order 0.37", "Si–N 1.85 Å, order 0.77"], "charge_on_the_first_reactants_atoms_e": 0.22}]}], "rates": {"°C": [100, 200, 300, 400], "log10_rate_constant_cm3_per_molecule_and_s": {"ωB97M-V": [-25.7, -22.2, -19.9, -18.5], "PW6B95-D3(BJ)": [-24.2, -21.1, -19.3, -18.7], "PBE0-D3(BJ)": [-24.2, -21.0, -19.2, -18.5], "r²SCAN-D4": [-23.4, -20.4, -18.6, -17.9], "range": [2.3, 1.8, 1.3, 0.8]}, "ωB97M-V_log10_chance_per_collision": [-16.2, -12.7, -10.5, -9.1], "ωB97M-V_limited_at_300_°C_by": "the products' parting, so this is only a ceiling, and the need to line up can make the real rate far lower", "ωB97M-V_tunnelling_factor_at_the_highest_saddle": [1.0, 1.0, 1.0, 1.0]}, "run_times": ["search over shapes, conformers and spins, with the learned potential OrbMol-v2, 4 runs (13 to 20 atoms): 20 to 140 s each on 4 vCPUs (AMD EPYC, Intel Xeon).", "ωB97X-D3(BJ) relaxations and vibrations, and single points in four functionals, in PySCF (20 atoms): 1,319 s on 16 vCPUs (AMD EPYC).", "ωB97X-D3(BJ) relaxations and vibrations, and single points in four functionals, in PySCF (13 atoms): 245 s on 4 vCPUs (AMD EPYC).", "ωB97X-D3(BJ) relaxations and vibrations, and single points in four functionals, in PySCF, 2 runs (14 to 19 atoms): 588 to 1,652 s each on 8 vCPUs (AMD EPYC).", "search for a reaction's path, with the learned potential OrbMol-v2 (33 atoms): 1,819 s on 16 vCPUs (AMD EPYC).", "ωB97X-D3(BJ) saddle search and vibrations, and single points in four functionals, in PySCF (33 atoms): 3,668 s on 32 vCPUs (Intel Xeon).", "ωB97X-D3(BJ) single points along a path, in PySCF (33 atoms): 2,463 s on 32 vCPUs (Intel Xeon).", "ωB97X-D3(BJ) relaxation of a complex, its vibrations, and single points in four functionals, in PySCF (33 atoms): 3,741 s on 32 vCPUs (AMD EPYC)."]}